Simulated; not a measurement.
{"title": "Diffusion of Nb through ZrB₂, as an interstitial", "series": ["Guests in ZrB₂, between the sites", "Nb in conducting borides, oxides and phosphides, between the sites"], "method": "Plane-wave PAW DFT in our DFT code, in a neutral periodic cell of the ideal crystal, of fixed size, at 0 K, with no zero-point energy or spin–orbit coupling. The learned potential PET-OMat-S 1.0 proposed starting structures, and gives none of the values. r²SCAN relaxed them with quicker settings: a 2×2×2 k-mesh, a smearing of 0.2 eV, coarser grids, larger cores for a host's late metals, and plane waves that fade out around 390 eV. r²SCAN's energies are single points at those structures, on a 5×5×5 mesh (interpolated from a coarser one) with that cutoff at 390 eV and a search for lower electronic and magnetic states, and are extrapolated from a smearing of 0.1 eV to none. PBEsol, RPBE and optB86b-vdW gave single points on the coarse mesh, with spin only where r²SCAN has moments and with those structures stretched to each one's own lattice, and take r²SCAN's correction for the mesh.", "search": "The potential found 21 forms and tried 126 paths between them. r²SCAN then made 37 relaxations, screened the saddles that could matter by single points, and made 23 climbing-image elastic bands, from bent starts. No saddle's vibrations were calculated. The search lets the guest push out a host atom that stays near, but adds no other defect to the ideal crystal. This is diffusion through the perfect lattice, while in a real film grain boundaries are often much faster.", "definitions": "The migration barrier is the highest saddle of the lowest path found on which the guest can travel without end, over the defect's lowest form. The highest saddle over the guest's own element is the solution energy plus the barrier. The guest comes from body-centred cubic Nb. A relaxation volume is by how much the defect would swell the crystal at a fixed shape (which the bulk modulus also assumes), and directions are on the conventional cell's three axes.", "known_errors": "Interstitials' barriers in compounds haven't been checked against measurements. In tests, a final mesh 1.6 times as dense moved 9 barriers by 0.01 eV on average (0.4% of their size, and 0.03 eV at most), and 21 vacancies' formation energies by 0.03 eV on average (1.4% of their size, and 0.13 eV at most). Cells of twice the size moved 14 barriers by 0.09 eV on average (3.0% of their size, and 0.39 eV at most), and 12 vacancies' formation energies by 0.07 eV on average (2.3% of their size, and 0.29 eV at most). VASP in our DFT code's place moved 7 barriers by 0.01 eV on average (0.3% of their size, and 0.02 eV at most), and 4 vacancies' formation energies by 0.01 eV on average (0.3% of their size, and 0.02 eV at most). The search can miss a lower path or form. Of 53 routes that a test searched again, twice as hard and with other potentials, 4 ended with a saddle or a resting form over 0.1 eV lower, and 2 with one that much higher, by up to 23% of the barrier. ", "host": {"name": "ZrB₂", "structure": "AlB₂ type", "space_group": "P6/mmm (191)", "r²SCAN lattice constants, Å": [3.168, 3.168, 3.551], "r²SCAN bulk modulus, GPa": 243, "supercell": "192 sites, at least 12.67 Å from their images", "formation energy, eV per atom": {"r²SCAN": -1.07, "PBEsol": -1.08, "RPBE": -1.0, "optB86b-vdW": -1.05}, "r²SCAN mean Bader charges, e": {"Zr": 1.65, "B": -0.83}, "r²SCAN chemical potentials, in eV from the pure elements'": {"Zr-rich": {"Zr": 0.0, "B": -1.6}, "B-rich": {"Zr": -3.2, "B": 0.0}}}, "values": {"migration barrier, eV": {"r²SCAN": 1.41, "PBEsol": 1.27, "RPBE": 1.38, "optB86b-vdW": 1.37}, "solution energy, eV": {"r²SCAN": 13.27, "PBEsol": 13.36, "RPBE": 12.79, "optB86b-vdW": 13.06}, "highest saddle over the guest's own element, eV": {"r²SCAN": 14.67, "PBEsol": 14.63, "RPBE": 14.17, "optB86b-vdW": 14.43}, "directions": "That barrier is for travel within the (0 0 1) plane or any equivalent.", "migration barrier in all three dimensions, eV": {"r²SCAN": 1.51, "PBEsol": 1.27, "RPBE": 1.57, "optB86b-vdW": 1.4}, "with the guest never resting on a host atom's site": {"lowest such form over the lowest of all, eV": {"r²SCAN": 0.49, "PBEsol": 0.52, "RPBE": 0.61, "optB86b-vdW": 0.58}, "migration barrier from that form, eV": {"r²SCAN": 0.92, "PBEsol": 0.75, "RPBE": 0.85, "optB86b-vdW": 0.79}}, "agreement": "r²SCAN, PBEsol, RPBE and optB86b-vdW put the migration barrier from 1.27 to 1.41 eV, a spread of 10% of r²SCAN's value."}, "rates": {"about": "Each is log₁₀ of a rate in s⁻¹, as ν exp(−E/kT) with that functional's energy. ν is 4.3 THz, the frequency in a sine-shaped well of the limiting hop's r²SCAN height, length and mass. That leaves out the entropy and the number of equivalent hops, which can add two or more decades, and an error of 0.1 eV is 0.75 decades at 400 °C.", "one interstitial's passages over the highest saddle": {"100 °C": {"r²SCAN": -6.4, "PBEsol": -4.5, "RPBE": -5.9, "optB86b-vdW": -5.9}, "400 °C": {"r²SCAN": 2.1, "PBEsol": 3.1, "RPBE": 2.3, "optB86b-vdW": 2.4}, "800 °C": {"r²SCAN": 6.0, "PBEsol": 6.7, "RPBE": 6.2, "optB86b-vdW": 6.2}}}, "the lowest form, in r²SCAN": {"form": "The guest is on a site of B, 0.48 Å from its centre. Empty or shared site: B (2.8 Å from the guest). An atom of B (2.3 Å from the guest) lies off the sites, 1.52 Å from an atom of B. An atom of B (3.3 Å from the guest) lies off the sites, 1.52 Å from an atom of B.", "guest's nearest atoms' distances, Å": {"B": [2.02, 2.25, 2.27, 2.27], "Zr": [2.52, 2.61]}, "guest's moment, μB": 0.0, "relaxation volume, Å³": 32.4, "atoms around the guest (x y z from it, Å)": "B -1.73 0.85 0.59; B 2.11 0.73 0.19; B -2.18 -0.61 -0.17; B 0.39 -2.23 0.15; Zr 0.49 1.69 -1.80; Zr -1.13 -1.40 -1.89; Zr 0.36 1.63 2.09; Zr -1.27 -1.20 2.07; B -1.23 2.50 0.23; Zr 2.00 -1.19 -1.60; Zr 1.94 -1.16 1.95; B 1.98 2.51 0.19; B -3.23 0.24 0.52; B -1.18 -3.12 0.16; B 0.37 3.38 0.19; B 0.42 -0.26 -3.43"}, "the highest saddle, in r²SCAN": {"on a hop in which": "the guest moves 1.6 Å", "guest's nearest atoms' distances, Å": {"B": [1.93, 1.93, 2.36, 2.36], "Zr": [2.11]}, "guest's Bader charge, e": 0.29, "guest's Bader volume, Å³": 13.0, "guest's moment, μB": 0.0, "relaxation volume, Å³": 29.7, "atoms around the guest (x y z from it, Å)": "B -0.61 -1.43 -1.15; B -0.61 1.43 -1.14; Zr 1.43 0.00 1.56; B 1.03 -1.94 -0.85; B 1.03 1.95 -0.85; Zr -2.31 0.00 1.16; Zr 1.04 0.00 -2.62; B 2.57 0.91 -0.72; B 2.57 -0.90 -0.72; B -2.18 -1.92 -0.76; Zr -0.53 -2.77 1.05; B -2.18 1.92 -0.76; Zr -0.53 2.77 1.05; B -0.51 -0.92 2.86; B -0.51 0.92 2.86; Zr -2.09 0.00 -2.50"}, "path": {"about": "Energies here are r²SCAN's with the quicker settings, over form A, which is the lowest with the final ones. These hops can be repeated without end, and each round advances the guest by 3.17 Å along [1 1 0] on average.", "forms": {"A": {"energy, eV": 0.0, "form": "The guest is on a site of B, 0.48 Å from its centre. Empty or shared site: B (2.8 Å from the guest). An atom of B (2.3 Å from the guest) lies off the sites, 1.52 Å from an atom of B. An atom of B (3.3 Å from the guest) lies off the sites, 1.52 Å from an atom of B."}, "B": {"energy, eV": 0.47, "form": "The guest lies off the sites, 1.04 Å from the nearest. Empty or shared site: Zr (1.0 Å from the guest). An atom of Zr lies off the sites, 2.02 Å from the guest."}, "C": {"energy, eV": 0.8, "form": "The guest lies off the sites, 1.3 Å from the nearest."}}, "hops": [{"from": "B", "to": "C", "in which": "the guest moves 1.6 Å", "top, eV": 1.4}, {"from": "C", "to": "B", "in which": "the guest moves 1.6 Å", "top, eV": 1.4}]}, "run_times": ["r²SCAN relaxation of the perfect supercell, in our DFT code (192 atoms): 78 s on 16 vCPUs (AMD EPYC).", "r²SCAN single points at the full cutoff, on the fine mesh with a search for lower electronic states, and on the coarse mesh, in our DFT code (192 atoms): 706 s on 16 vCPUs (Intel Xeon).", "single points in PBEsol, RPBE, optB86b-vdW, in our DFT code (192 atoms): 275 s on 8 vCPUs (AMD EPYC).", "relaxations of a reference crystal or molecule in each functional, in our DFT code, 8 runs (1 to 36 atoms): 5 to 49 s each on 8 vCPUs (AMD EPYC).", "a search for forms and paths with the learned potential PET-OMat-S 1.0, which only proposes structures (193 atoms): 4,882 s on 8 vCPUs (AMD EPYC).", "a stretch of the search for the lowest path, which is many r²SCAN relaxations and elastic bands, in our DFT code (193 atoms): 907 s on one H100.", "r²SCAN single points at the full cutoff, on the fine mesh with a search for lower electronic states, and on the coarse mesh, in our DFT code, 5 runs (193 atoms): 31 to 36 s each on one H100.", "single points in PBEsol, RPBE, optB86b-vdW, in our DFT code (193 atoms): 31 s on one H100."]}